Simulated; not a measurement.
{"formula": "ScRh3Sb2", "space_group": "C2/m", "property": "orbital make-up of the electronic states", "method": {"name": "r²SCAN, with Löwdin's projections of the states", "program": "our DFT code", "known_error": "In our tests on 61 crystals, our DFT code and VASP agreed within 0.05 eV on a centre and 1 point on a share nine times in ten, but another choice of orbitals often changes a share by 10 to 60% of itself, and typically moves a centre by 0.1 eV, or by 0.3 for an early metal's d and 0.7 for a metal's p."}, "notes": ["Our DFT code projects the states on free atoms' orbitals, made orthogonal by Löwdin's method, and our own script averages over energy, so counts and shares are approximate.", "A shell's centre is the mean energy of the middle 80% of its filled states, over all its element's atoms, and its marks are the means around their 10% and 90% points. Its count includes its share of the bonds, so a formally empty shell has one too.", "Energies are from the Fermi level, and states are counted down to −12 eV, or −17 for Sc 3d, Sb 5s and Sb 5p. A shell may have gaps between its marks, so its centre is a mean and needn't be a level. Weight in a distant band can pull a mark far out, and the centre too.", "Densities of states are of both spins, and are converged to about 5%, except beside narrow peaks and in dips. Those at the Fermi level are averaged over about 0.1 eV, so beside a steep edge they take in its tail.", "The rest of the states lies in shells that aren't named, such as most elements' outer s, or in no orbital, as between the atoms. Most metals' empty p shells aren't projected on, so their neighbours' counts and shares take in part of that weight.", "The d shell of Sc is wide enough to take in part of the neighbours' states, so its weight in the filled states and at the Fermi level can be too high.", "These states are calculated without spin–orbit coupling, which would split Sb 5p."], "caution": "The crystal's structure or ground state is in some doubt; see the notes after the results.", "values": {"filled_shells": {"Sc 3d": {"electrons_per_atom": 1.8, "centre_eV": -2.41, "lower_mark_eV": -6.2, "upper_mark_eV": -0.5}, "Rh 4d": {"electrons_per_atom": 8.5, "centre_eV": -2.71, "lower_mark_eV": -5.0, "upper_mark_eV": -1.1}, "Sb 5s": {"electrons_per_atom": 1.5, "centre_eV": -10.65, "lower_mark_eV": -11.6, "upper_mark_eV": -6.3}, "Sb 5p": {"electrons_per_atom": 3.4, "centre_eV": -4.41, "lower_mark_eV": -6.1, "upper_mark_eV": -1.3}}, "states_at_the_fermi_level_per_eV_per_atom": 0.46, "mean_states_per_eV_per_atom_in_ranges_from_the_fermi_level": {"−1.5 to 0 eV": 0.72, "−0.3 to 0 eV": 0.37, "0 to 0.3 eV": 0.57, "0 to 1.5 eV": 0.58}, "shares_at_the_fermi_level_percent": {"Rh 4d": 58, "Sb 5p": 17, "Sc 3d": 17, "Sb 5s": 2, "the rest": 6}, "states_at_the_fermi_level_per_eV_per_atom_of_its_element": {"Sc 3d": 0.46, "Rh 4d": 0.54, "Sb 5s": 0.031, "Sb 5p": 0.23}}, "structure": {"cell": {"a": 18.146, "b": 4.167, "c": 9.352, "beta": 110.74}, "sites": [["Sc", "2a", 0, 0, 0], ["Sc", "4i", 0.1345, 0, 0.7043], ["Rh", "2d", 0, 0.5, 0.5], ["Rh", "4i", 0.035, 0, 0.3158], ["Rh", "4i", 0.2078, 0, 0.4068], ["Rh", "4i", 0.3089, 0, 0.0467], ["Rh", "4i", 0.3987, 0, 0.8387], ["Sb", "4i", 0.189, 0, 0.1269], ["Sb", "4i", 0.3621, 0, 0.5365], ["Sb", "4i", 0.4551, 0, 0.1904]], "relaxed_in": "r²SCAN", "starting_structure": "a guess, made by putting other elements into a known structure and scaling its cell"}, "ground_state": {"method": "r²SCAN", "program": "our DFT code", "energy_above_hull_meV_per_atom": 122, "magnetic_order": "none"}, "notes_on_the_results": {"notes": ["Within 1.5 eV of the Fermi level the density of states, per eV and atom and averaged over about 0.1 eV, is highest (1.40) at the lower end of that range. Within 1.5 eV of the Fermi level it is lowest (0.37) at −0.15 eV.", "The remaining notes are on the crystal's structure and ground state.", "The crystal's relaxation moved far from the starting structure."]}, "run_times": {"this_property": ["Our DFT code, r²SCAN single point with density of states (18 atoms, 324 k-points, 2,048-point k-mesh for the density of states): 3.0 min on 16 vCPUs (AMD EPYC)."]}}